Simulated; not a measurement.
{"material": "I4₁/amd TiO₂(101) on Cmcm MgTi₂O₅(001)", "family": "junctions of semiconductors and insulators", "design": {"substrate": "MgTi2O5", "film": "TiO2 I4_1/amd", "fit": 1}, "method": "One abrupt interface between two stoichiometric slabs in vacuum, at 0 K, with the film strained to the substrate. Indices are on the axes of each space group's standard setting. Each crystal was relaxed beforehand in r²SCAN+rVV10 in VASP. The learned potential PET-MAD ranked its faces and endings, and with D3 chose the arrangement, and but for magnetic metals and some other magnets set the film's thinning and inner displacements and each slab's far face, which DFT holds as they are. r²SCAN+rVV10 in our DFT code (PAW, 480 eV, dipole correction) relaxed up to 6 Å on each side of the interface, and the same atoms of each slab alone, for up to three pairs of endings. The values are those of the pair with the highest work of separation less the cost of its two cuts, which is the potential's less what the bare slabs gain in DFT. Band edges are those of the unstrained bulk crystals in HSE06, plus any spin–orbit shift from r²SCAN in VASP, lined up by the atoms' potentials in each slab's middle, and followed to the interface along any field there.", "check_against_measurements": {"summary": "The valence offsets were compared with published measurements on 103 pairs, whatever face was measured, and the conduction offsets on 40, many of them derived from measured gaps. They were 0.91 and 0.93 eV off (root mean square). Half of the valence offsets were within 0.38 eV, but 19 missed by over 1 eV, and the worst by 3.9 eV. Sorted afterwards, those with a face that is said to be made neutral by a partly filled plane, or with a warning of a field, did no better than predicting no change, and those with a gap of over 6 eV were about 1.2 eV off. The work and the dipole are unchecked. About a fifth of the library was added after this comparison: most of its magnets, ordered alloys and semimetals, every crystal of over 24 atoms, and those with Pr, Nd or a noble gas.", "properties": {"valence offset": {"bar": "missed, with a mean error in a change of 0.92 eV, against a bar of 0.35 and 1.76 for predicting no change", "least_change_taken_as_resolved": "0.95 eV"}, "conduction offset": {"bar": "missed, with a mean error in a change of 0.70 eV, against a bar of 0.35 and 1.42 for predicting no change", "least_change_taken_as_resolved": "0.95 eV"}}}, "known_limit": "Our DFT code often warns that a k-mesh, which is shifted off Γ, lacks the crystal's symmetry. For 107 bulk crystals with that warning, the HSE06 gaps were within 0.1 eV of VASP's. Its effect on the slabs is untested.", "warnings": ["Nothing tests how far the two crystals would react in time, or whether this interface could be grown. Other faces, endings or oxygen contents can give very different values."], "caution": "Some of these results are doubtful; see the notes after them.", "substrate": {"formula": "MgTi2O5", "space_group": "Cmcm", "lattice_lengths_A": [3.732, 9.705, 9.969], "face": "(001)", "cells_in_the_ending": 1, "outer_planes_before_relaxing": "MgO, O at 1.4 Å, TiO at 1.8 Å", "on_the_relaxed_bare_face": "each element's outermost atom lies at a depth of 0.0 Å for O, 0.1 Å for Mg and 1.7 Å for Ti", "hse06_gap_eV": 4.45, "r2scan_rvv10_gap_without_spin_orbit_coupling_eV": 3.23, "spin_orbit_coupling_included": false, "bare_ionisation_energy_eV": 6.24, "bare_electron_affinity_eV": 1.79}, "film": {"formula": "TiO2", "space_group": "I4_1/amd", "lattice_lengths_A": [3.785, 3.785, 9.516], "face": "(101)", "cells_in_the_ending": 1, "outer_planes_before_relaxing": "O, TiO at 0.8 Å, TiO at 1.5 Å, O at 2.3 Å", "on_the_relaxed_bare_face": "each element's outermost atom lies at a depth of 0.0 Å for O and 0.8 Å for Ti", "note": "The lattice lengths are the unstrained crystal's, and the bare levels the strained film's.", "hse06_gap_eV": 3.59, "r2scan_rvv10_gap_without_spin_orbit_coupling_eV": 2.48, "spin_orbit_coupling_included": false, "bare_ionisation_energy_eV": 8.35, "bare_electron_affinity_eV": 4.76}, "fit": "2 cells of TiO₂(101) on 2 of MgTi₂O₅(001), with [11-1] along [1-10], in 36.2 Å² and 136 atoms; the film is strained by −1.9% and −4.8% in the plane and +3.5% along its normal", "values": {"valence_offset_eV": 0.11, "conduction_offset_eV": -0.75, "work_of_separation_J_per_m2": 1.33, "shortest_distance_across_A": 1.96, "interface_dipole_eV": 2.22, "alignment": "between types I and II, as the two valence edges are nearly level"}, "standard_errors": {}, "definitions": {"valence_offset_eV": "The film's valence edge less the substrate's.", "conduction_offset_eV": "The film's conduction edge less the substrate's.", "work_of_separation_J_per_m2": "The energy to part the interface into two relaxed slabs, with the film still strained.", "shortest_distance_across_A": "The shortest distance between an atom of the substrate and one of the film.", "interface_dipole_eV": "How far joining raises the film's levels against the substrate's, from where a common vacuum level puts them."}, "search": ["the learned potential PET-MAD, with D3's dispersion, relaxed 32 placings of 2 pairs of endings, and has a work of separation of 1.44 J/m² for this one", "MgTi₂O₅ ends, before relaxing and in one cell of its face, in MgO, O at 1.4 Å, TiO at 1.8 Å", "TiO₂ ends, before relaxing and in one cell of its face, in O, TiO at 0.8 Å, TiO at 1.5 Å, O at 2.3 Å"], "other_endings": ["in the same DFT with MgTi₂O₅ ending in O, TiO at 0.5 Å, TiO at 1.8 Å, O at 2.3 Å, which ranks 0.41 J/m² behind: valence offset +0.19 eV, conduction offset −0.67 eV, dipole +0.46 eV and work of separation 0.92 J/m², with a bare ionisation energy of 8.08 eV for MgTi₂O₅ and Ti–O nearest across (its joined cell's furthest atom, of O, moved 0.58 Å; less sure, for a field in a slab)"], "bonding": "shortest distance across 1.96 Å (O–Mg, the film's atom first); contacts within 1.17 times their covalent radii and 0.7 Å of both atoms' shortest: O–Mg 11.0 per nm² at 1.96–2.25 Å, Ti–O 5.5 per nm² at 1.97–1.99 Å", "structure": {"cell_A": [[-1.866, 4.853, 0.0], [-5.597, -4.853, 0.0], [0.0, 0.0, 53.76]], "symbols": "O Ti O O Ti O Mg O O Ti O O Ti O Mg O O Ti O O Ti O Mg O O Ti O O Ti O Mg O O Ti O O Ti O Mg O O Ti O O Ti O Mg O O Ti O O Ti O Mg O O Ti O O Ti O Mg O O Ti O O Ti O O Ti O O Ti O O Ti O O Ti O O Ti O O Ti O O Ti O O Ti O O Ti O O Ti O O Ti O O Ti O O Ti O O Ti O O Ti O O Ti O O Ti O O Ti O O Ti O O Ti O O Ti O O Ti O", "substrate_atoms": 64, "positions_from_the_learned_potential_A": [[-1.87, 4.43, 6.77], [-5.6, -3.63, 7.42], [-1.87, 1.77, 7.24], [-5.6, -1.82, 8.51], [-1.87, 3.48, 8.43], [-5.6, -4.43, 9.05], [-5.6, -2.92, 10.41], [-1.87, 2.74, 10.36], [-5.6, -4.4, 11.74], [-1.87, 3.56, 12.2], [-5.6, -1.81, 12.25], [-1.87, 1.81, 13.49], [-5.6, -3.56, 13.53], [-1.87, 4.4, 14.0], [-1.87, 2.95, 15.36], [-5.6, -2.74, 15.36], [-1.87, 4.4, 16.72], [-5.6, -3.56, 17.19], [-1.87, 1.81, 17.23], [-5.6, -1.81, 18.47], [-1.87, 3.56, 18.52], [-5.6, -4.4, 18.98], [-5.62, -2.95, 20.35], [-1.86, 2.78, 20.36], [-5.6, -4.33, 21.76], [-1.89, 3.64, 22.18], [-5.61, -1.76, 22.26], [-1.93, 1.9, 23.43], [-5.64, -3.39, 23.6], [-2.05, 4.56, 24.03], [-2.18, 3.05, 25.25], [-5.75, -2.17, 25.17], [-3.73, -0.43, 6.77], [-3.73, 1.22, 7.42], [-3.73, -3.08, 7.24], [-3.73, 3.03, 8.51], [-3.73, -1.37, 8.43], [-3.73, 0.43, 9.05], [-3.73, 1.93, 10.41], [-3.73, -2.11, 10.36], [-3.73, 0.46, 11.74], [-3.73, -1.29, 12.2], [-3.73, 3.04, 12.25], [-3.73, -3.04, 13.49], [-3.73, 1.29, 13.53], [-3.73, -0.46, 14.0], [-3.73, -1.91, 15.36], [-3.73, 2.12, 15.36], [-3.73, -0.46, 16.72], [-3.73, 1.29, 17.19], [-3.73, -3.04, 17.23], [-3.73, 3.04, 18.47], [-3.73, -1.29, 18.52], [-3.73, 0.46, 18.98], [-3.72, 1.89, 20.35], [-3.74, -2.16, 20.33], [-3.74, 0.38, 21.69], [-3.71, -1.37, 22.16], [-3.73, 3.01, 22.17], [-3.69, -3.11, 23.52], [-3.7, 1.15, 23.46], [-3.53, -0.59, 23.94], [-3.42, -2.04, 25.32], [-3.6, 1.56, 25.38], [-7.11, -0.35, 46.99], [-6.01, -1.55, 46.24], [-4.28, -0.71, 46.5], [-4.79, -2.94, 45.44], [-3.15, -2.01, 45.46], [-6.57, -0.93, 44.65], [-3.38, -1.73, 43.43], [-6.87, -0.58, 42.74], [-5.23, 0.35, 42.59], [-5.67, -1.96, 41.89], [-4.06, -1.0, 41.69], [-0.04, 0.1, 41.05], [-4.29, -0.72, 39.81], [-3.07, -2.04, 39.15], [-4.26, -3.51, 38.96], [-6.56, -0.96, 38.25], [-4.95, -0.0, 38.05], [-3.73, -1.33, 37.41], [-5.18, 0.28, 36.17], [-3.96, -1.05, 35.51], [-5.15, -2.52, 35.32], [-5.59, -4.82, 34.61], [-5.85, 0.99, 34.41], [-4.62, -0.34, 33.76], [-4.21, -3.58, 32.53], [-4.85, -0.06, 31.87], [-6.01, -1.55, 31.71], [-3.69, -1.39, 30.9], [-4.86, -2.88, 30.78], [-5.5, 0.64, 30.19], [-5.12, -2.74, 28.88], [-5.65, 0.79, 28.26], [-6.83, -0.66, 28.05], [-4.5, -0.52, 27.12], [-5.6, -2.07, 27.13], [-4.21, -3.23, 26.68], [-4.31, 2.08, 46.99], [-3.21, 0.88, 46.24], [-1.48, 1.72, 46.5], [-2.0, -0.51, 45.44], [-0.35, 0.42, 45.46], [-3.77, 1.5, 44.65], [-0.58, 0.69, 43.43], [-4.08, 1.85, 42.74], [-2.43, 2.77, 42.59], [-2.87, 0.47, 41.89], [-1.26, 1.43, 41.69], [-2.84, -2.32, 41.05], [-1.49, 1.71, 39.81], [-0.27, 0.38, 39.15], [-1.46, -1.08, 38.96], [-3.77, 1.46, 38.25], [-2.16, 2.42, 38.05], [-0.93, 1.1, 37.41], [-2.38, 2.7, 36.17], [-1.16, 1.38, 35.51], [-2.35, -0.09, 35.32], [-2.79, -2.39, 34.61], [-3.05, 3.42, 34.41], [-1.83, 2.09, 33.76], [-1.41, -1.15, 32.53], [-2.05, 2.37, 31.87], [-3.22, 0.89, 31.69], [-0.89, 1.03, 30.97], [-2.07, -0.43, 30.75], [-2.68, 3.11, 30.14], [-2.23, -0.16, 28.83], [-2.94, 3.34, 28.26], [-3.96, 1.75, 28.21], [-1.77, 2.07, 27.08], [-2.95, 0.57, 26.95], [-1.84, -0.83, 26.43]], "relaxed_positions_A": [[-1.87, 4.43, 6.77], [-5.6, -3.63, 7.42], [-1.87, 1.77, 7.24], [-5.6, -1.82, 8.51], [-1.87, 3.48, 8.43], [-5.6, -4.43, 9.05], [-5.6, -2.92, 10.41], [-1.87, 2.74, 10.36], [-5.6, -4.4, 11.74], [-1.87, 3.56, 12.2], [-5.6, -1.81, 12.25], [-1.87, 1.81, 13.49], [-5.6, -3.56, 13.53], [-1.87, 4.4, 14.0], [-1.87, 2.95, 15.36], [-5.6, -2.74, 15.36], [-1.87, 4.4, 16.72], [-5.6, -3.56, 17.19], [-1.87, 1.81, 17.23], [-5.6, -1.81, 18.47], [-1.87, 3.56, 18.52], [-5.6, -4.4, 18.98], [-5.61, -2.94, 20.35], [-1.86, 2.78, 20.36], [-5.6, -4.33, 21.75], [-1.89, 3.64, 22.18], [-5.61, -1.76, 22.26], [-1.92, 1.9, 23.43], [-5.64, -3.4, 23.59], [-2.04, 4.56, 24.03], [-2.18, 3.05, 25.25], [-5.75, -2.19, 25.17], [-3.73, -0.43, 6.77], [-3.73, 1.22, 7.42], [-3.73, -3.08, 7.24], [-3.73, 3.03, 8.51], [-3.73, -1.37, 8.43], [-3.73, 0.43, 9.05], [-3.73, 1.93, 10.41], [-3.73, -2.11, 10.36], [-3.73, 0.46, 11.74], [-3.73, -1.29, 12.2], [-3.73, 3.04, 12.25], [-3.73, -3.04, 13.49], [-3.73, 1.29, 13.53], [-3.73, -0.46, 14.0], [-3.73, -1.91, 15.36], [-3.73, 2.12, 15.36], [-3.73, -0.46, 16.72], [-3.73, 1.29, 17.19], [-3.73, -3.04, 17.23], [-3.73, 3.04, 18.47], [-3.73, -1.29, 18.52], [-3.73, 0.46, 18.98], [-3.72, 1.9, 20.35], [-3.74, -2.15, 20.33], [-3.74, 0.39, 21.69], [-3.71, -1.36, 22.16], [-3.73, 3.01, 22.16], [-3.69, -3.11, 23.52], [-3.7, 1.16, 23.47], [-3.54, -0.59, 23.94], [-3.41, -2.03, 25.32], [-3.6, 1.57, 25.37], [-7.12, -0.34, 47.0], [-6.01, -1.54, 46.25], [-4.29, -0.7, 46.5], [-4.8, -2.92, 45.44], [-3.16, -2.0, 45.46], [-6.58, -0.92, 44.65], [-3.39, -1.72, 43.44], [-6.88, -0.57, 42.74], [-5.24, 0.36, 42.6], [-5.68, -1.95, 41.9], [-4.07, -0.99, 41.7], [-0.05, 0.11, 41.05], [-4.3, -0.71, 39.81], [-3.08, -2.03, 39.16], [-4.26, -3.5, 38.96], [-6.57, -0.95, 38.26], [-4.96, 0.01, 38.06], [-3.74, -1.32, 37.41], [-5.19, 0.29, 36.17], [-3.97, -1.04, 35.52], [-5.15, -2.51, 35.32], [-5.6, -4.81, 34.62], [-5.85, 1.0, 34.42], [-4.63, -0.33, 33.77], [-4.21, -3.57, 32.53], [-4.86, -0.04, 31.88], [-6.02, -1.54, 31.71], [-3.69, -1.38, 30.9], [-4.86, -2.87, 30.79], [-5.5, 0.64, 30.18], [-5.13, -2.74, 28.88], [-5.65, 0.8, 28.26], [-6.83, -0.66, 28.02], [-4.5, -0.51, 27.11], [-5.6, -2.07, 27.13], [-4.2, -3.21, 26.68], [-4.32, 2.09, 47.0], [-3.21, 0.89, 46.25], [-1.49, 1.73, 46.5], [-2.0, -0.5, 45.44], [-0.36, 0.43, 45.46], [-3.78, 1.51, 44.65], [-0.59, 0.7, 43.44], [-4.08, 1.86, 42.74], [-2.44, 2.78, 42.6], [-2.88, 0.48, 41.9], [-1.27, 1.44, 41.7], [-2.85, -2.31, 41.05], [-1.5, 1.72, 39.81], [-0.28, 0.39, 39.16], [-1.46, -1.07, 38.96], [-3.77, 1.47, 38.26], [-2.16, 2.43, 38.06], [-0.94, 1.11, 37.41], [-2.39, 2.71, 36.17], [-1.17, 1.39, 35.52], [-2.36, -0.08, 35.32], [-2.8, -2.38, 34.62], [-3.05, 3.43, 34.42], [-1.83, 2.1, 33.77], [-1.42, -1.14, 32.53], [-2.06, 2.38, 31.88], [-3.23, 0.9, 31.68], [-0.89, 1.04, 30.97], [-2.07, -0.42, 30.76], [-2.68, 3.12, 30.14], [-2.23, -0.16, 28.83], [-2.94, 3.34, 28.27], [-3.96, 1.75, 28.21], [-1.77, 2.06, 27.08], [-2.94, 0.56, 26.96], [-1.84, -0.84, 26.42]], "largest_force_eV_per_A": 0.073}, "notes_on_the_results": {"warnings": ["The slab of TiO₂ carries a field, by which its levels are put 0.22 eV lower at the interface than in its middle. The values are less sure for that.", "In the slab of TiO₂, the elements' potentials have shifted from the bulk's by amounts that differ by 0.29 eV, and their mean places its edges."]}, "run_times": ["structure search with the learned potential PET-MAD and D3 (136 atoms): 434 s on 16 vCPUs (AMD EPYC).", "r²SCAN+rVV10 potentials and edges of a bulk crystal in our DFT code, 2 runs (6 to 16 atoms): 7 to 15 s each on 16 vCPUs (Intel Xeon).", "HSE06 band edges of a bulk crystal in our DFT code, 2 runs (6 to 16 atoms): 8 to 21 s each on 16 vCPUs (AMD EPYC, Intel Xeon).", "r²SCAN+rVV10 relaxation of a slab in our DFT code, 5 runs (64 to 136 atoms): 32 to 204 s each on 16 vCPUs (AMD EPYC).", "r²SCAN+rVV10 single point of a slab in our DFT code, 5 runs (64 to 136 atoms): 22 to 148 s each on 16 vCPUs (AMD EPYC)."]}